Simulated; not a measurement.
{"series": "I in conducting nitrides, between the sites", "what_changes": "the host", "about": "These values are gathered from the members' own records, and the series may have further members that aren't given here. A pair of members is compared in the methods that have both. The methods disagree on it if two put it in opposite orders, each by more than any stated margin, and it's otherwise too close to tell if one is within that margin. Signs are counted likewise. A percentage is null where the mean size is within the margin. Agreement between methods doesn't show that they're right.", "quantities": [{"quantity": "the static solution energy from the guest's element, in eV", "methods_and_checks": ["The guest's element is taken as I₂ gas, which is not its standard state. Calculated in VASP, in an ideal crystal, at r²SCAN's structures, which began from learned potentials' searches. The other methods are single points. We found no sound measurement for this sort of guest and host, so these values are unchecked."], "members": [{"member": "TiN", "note": "In its lowest form the guest has taken a host atom's site, and pushed that atom out. Its own record lists a doubt.", "r²SCAN": 15.0, "r²SCAN+rVV10": 14.93, "PBEsol": 14.22, "RPBE": 14.11}, {"member": "Ti₂N", "note": "This crystal has empty places, and in the lowest interstitial at least one of its atoms has left its own site, which may take a high barrier. The values assume that such an atom stays near, though it may go off altogether and leave the guest with a vacancy. By the quicker settings, the guest in the undisturbed crystal lies about 0.2 eV higher, and would have a higher solution energy, a stronger binding to vacancies and perhaps a lower barrier, by up to that much. Its own record lists a doubt.", "r²SCAN": 6.84, "r²SCAN+rVV10": 6.58, "PBEsol": 6.26, "RPBE": 6.96}, {"member": "ordered TiAlN₂", "note": "In its lowest form the guest has taken a host atom's site, and pushed that atom out. Its own record lists a doubt.", "r²SCAN": 14.58, "r²SCAN+rVV10": 14.44, "PBEsol": 13.48, "RPBE": 13.54}, {"member": "ZrN", "note": "In its lowest form the guest has taken a host atom's site, and pushed that atom out. In the lowest interstitial at least one of the host's atoms has left its own site, which may take a high barrier. The values assume that such an atom stays near, though it may go off altogether and leave the guest with a vacancy. By the quicker settings, the guest in the undisturbed crystal lies about 3.7 eV higher, and would have a higher solution energy, a stronger binding to vacancies and perhaps a lower barrier, by up to that much. Its own record lists a doubt.", "r²SCAN": 12.76, "r²SCAN+rVV10": 12.64, "PBEsol": 12.61, "RPBE": 12.48}, {"member": "orthorhombic MoN", "note": "In its lowest form the guest has taken a host atom's site, and pushed that atom out. Its own record lists a doubt.", "r²SCAN": 11.75, "r²SCAN+rVV10": 11.67, "PBEsol": 11.46, "RPBE": 11.38}, {"member": "HfN", "note": "In its lowest form the guest has taken a host atom's site, and pushed that atom out. In the lowest interstitial at least one of the host's atoms has left its own site, which may take a high barrier. The values assume that such an atom stays near, though it may go off altogether and leave the guest with a vacancy. Its own record lists a doubt.", "r²SCAN": 14.25, "r²SCAN+rVV10": 14.2, "PBEsol": 13.99, "RPBE": 13.69}, {"member": "Ta₂N", "note": "This crystal has empty places, and in the lowest interstitial at least one of its atoms has left its own site, which may take a high barrier. By the quicker settings, the guest in the undisturbed crystal lies about 1.0 eV higher, and would have a higher solution energy, a stronger binding to vacancies and perhaps a lower barrier, by up to that much. Its own record lists a doubt.", "r²SCAN": 10.62, "r²SCAN+rVV10": 10.42, "PBEsol": 10.07, "RPBE": 10.58}, {"member": "Ta₄N₅", "note": "This crystal has empty places, and in the lowest interstitial at least one of its atoms has left its own site, which may take a high barrier. The values assume that such an atom stays near, though it may go off altogether and leave the guest with a vacancy. Its own record lists a doubt.", "r²SCAN": 9.28, "r²SCAN+rVV10": 8.93, "PBEsol": 8.75, "RPBE": 9.42}, {"member": "ε-TaN", "note": "In its lowest form the guest has taken a host atom's site, and pushed that atom out. Its own record lists a doubt.", "r²SCAN": 12.83, "r²SCAN+rVV10": 12.65, "PBEsol": 11.95, "RPBE": 12.31}, {"member": "θ-TaN", "note": "In its lowest form the guest has taken a host atom's site, and pushed that atom out. Its own record lists a doubt.", "r²SCAN": 16.08, "r²SCAN+rVV10": 15.97, "PBEsol": 15.36, "RPBE": 15.4}, {"member": "NbO-type WN", "note": "This crystal has empty places, and in the lowest interstitial at least one of its atoms has left its own site, which may take a high barrier. The values assume that such an atom stays near, though it may go off altogether and leave the guest with a vacancy. By the quicker settings, the guest in the undisturbed crystal lies about 3.4 eV higher, and would have a higher solution energy, a stronger binding to vacancies and perhaps a lower barrier, by up to that much. Its own record lists a doubt.", "r²SCAN": 7.97, "r²SCAN+rVV10": 7.71, "PBEsol": 7.21, "RPBE": 8.04}], "agreement": {"margin": 0.03, "all methods": {"on_each_member's_sign": {"agree": 11, "disagree": 0}, "on_each_pair's_order": {"agree": 53, "disagree": 2}}, "r²SCAN+rVV10 against r²SCAN": {"on_each_member's_sign": {"agree": 11, "disagree": 0}, "on_each_pair's_order": {"agree": 54, "disagree": 0, "too_close_to_tell": 1}, "mean_difference": -0.165, "mean_absolute_difference_as_percent_of_the_mean_size": 1.4, "mean_absolute_difference_in_changes_between_members_as_percent_of_their_mean_size": 3.1}, "PBEsol against r²SCAN": {"on_each_member's_sign": {"agree": 11, "disagree": 0}, "on_each_pair's_order": {"agree": 53, "disagree": 2}, "mean_difference": -0.6, "mean_absolute_difference_as_percent_of_the_mean_size": 5.0, "mean_absolute_difference_in_changes_between_members_as_percent_of_their_mean_size": 9.5}, "RPBE against r²SCAN": {"on_each_member's_sign": {"agree": 11, "disagree": 0}, "on_each_pair's_order": {"agree": 53, "disagree": 2}, "mean_difference": -0.368, "mean_absolute_difference_as_percent_of_the_mean_size": 3.6, "mean_absolute_difference_in_changes_between_members_as_percent_of_their_mean_size": 13.7}}}, {"quantity": "the static migration barrier in the easiest direction, in eV", "methods_and_checks": ["Calculated in VASP, in an ideal crystal, at r²SCAN's structures, which began from learned potentials' searches. The other methods are single points. We found no sound measurement for this sort of guest and host, so these values are unchecked."], "members": [{"member": "TiN", "note": "In its lowest form the guest has taken a host atom's site, and pushed that atom out. With vacancies in equilibrium, r²SCAN has at most about 10^-25 of the guests as interstitials at 400 °C. Its own record lists a doubt.", "r²SCAN": 3.83, "r²SCAN+rVV10": 3.89, "PBEsol": 3.99, "RPBE": 3.58}, {"member": "Ti₂N", "note": "This crystal has empty places, and in the lowest interstitial at least one of its atoms has left its own site, which may take a high barrier. The values assume that such an atom stays near, though it may go off altogether and leave the guest with a vacancy. By the quicker settings, the guest in the undisturbed crystal lies about 0.2 eV higher, and would have a higher solution energy, a stronger binding to vacancies and perhaps a lower barrier, by up to that much. With vacancies in equilibrium, r²SCAN has at most about 10^-12 of the guests as interstitials at 400 °C. Its own record lists a doubt.", "r²SCAN": 0.53, "r²SCAN+rVV10": 0.53, "PBEsol": 0.48, "RPBE": 0.45}, {"member": "ordered TiAlN₂", "note": "In its lowest form the guest has taken a host atom's site, and pushed that atom out. With vacancies in equilibrium, r²SCAN has at most about 10^-23 of the guests as interstitials at 400 °C. Its own record lists a doubt.", "r²SCAN": 4.01, "r²SCAN+rVV10": 4.06, "PBEsol": 3.95, "RPBE": 3.56}, {"member": "ZrN", "note": "In its lowest form the guest has taken a host atom's site, and pushed that atom out. In the lowest interstitial at least one of the host's atoms has left its own site, which may take a high barrier. The values assume that such an atom stays near, though it may go off altogether and leave the guest with a vacancy. By the quicker settings, the guest in the undisturbed crystal lies about 3.7 eV higher, and would have a higher solution energy, a stronger binding to vacancies and perhaps a lower barrier, by up to that much. With vacancies in equilibrium, r²SCAN has at most about 10^-27 of the guests as interstitials at 400 °C. Its own record lists a doubt.", "r²SCAN": 3.53, "r²SCAN+rVV10": 3.58, "PBEsol": 3.51, "RPBE": 3.24}, {"member": "orthorhombic MoN", "note": "In its lowest form the guest has taken a host atom's site, and pushed that atom out. With vacancies in equilibrium, r²SCAN has at most about 10^-26 of the guests as interstitials at 400 °C. Its own record lists a doubt.", "r²SCAN+rVV10": 4.47, "PBEsol": 4.99, "RPBE": 4.13}, {"member": "HfN", "note": "In its lowest form the guest has taken a host atom's site, and pushed that atom out. In the lowest interstitial at least one of the host's atoms has left its own site, which may take a high barrier. The values assume that such an atom stays near, though it may go off altogether and leave the guest with a vacancy. With vacancies in equilibrium, r²SCAN has at most about 10^-41 of the guests as interstitials at 400 °C. Its own record lists a doubt.", "r²SCAN": 3.53, "r²SCAN+rVV10": 3.57, "PBEsol": 3.48, "RPBE": 3.23}, {"member": "Ta₂N", "note": "This crystal has empty places, and in the lowest interstitial at least one of its atoms has left its own site, which may take a high barrier. By the quicker settings, the guest in the undisturbed crystal lies about 1.0 eV higher, and would have a higher solution energy, a stronger binding to vacancies and perhaps a lower barrier, by up to that much. With vacancies in equilibrium, r²SCAN has at most about 10^-35 of the guests as interstitials at 400 °C. Its own record lists a doubt.", "r²SCAN": 1.44, "r²SCAN+rVV10": 1.44, "PBEsol": 1.32, "RPBE": 1.29}, {"member": "Ta₄N₅", "note": "This crystal has empty places, and in the lowest interstitial at least one of its atoms has left its own site, which may take a high barrier. The values assume that such an atom stays near, though it may go off altogether and leave the guest with a vacancy. With vacancies in equilibrium, r²SCAN has at most about 10^-13 of the guests as interstitials at 400 °C. Its own record lists a doubt.", "r²SCAN+rVV10": 3.32, "PBEsol": 3.29, "RPBE": 2.78}, {"member": "ε-TaN", "note": "In its lowest form the guest has taken a host atom's site, and pushed that atom out. With vacancies in equilibrium, r²SCAN has at most about 10^-34 of the guests as interstitials at 400 °C. Its own record lists a doubt.", "r²SCAN": 3.96, "r²SCAN+rVV10": 3.95, "PBEsol": 3.71, "RPBE": 3.69}, {"member": "θ-TaN", "note": "In its lowest form the guest has taken a host atom's site, and pushed that atom out. With vacancies in equilibrium, r²SCAN has at most about 10^-51 of the guests as interstitials at 400 °C. Its own record lists a doubt.", "r²SCAN+rVV10": 5.58, "PBEsol": 5.12, "RPBE": 4.95}, {"member": "NbO-type WN", "note": "This crystal has empty places, and in the lowest interstitial at least one of its atoms has left its own site, which may take a high barrier. The values assume that such an atom stays near, though it may go off altogether and leave the guest with a vacancy. By the quicker settings, the guest in the undisturbed crystal lies about 3.4 eV higher, and would have a higher solution energy, a stronger binding to vacancies and perhaps a lower barrier, by up to that much. With vacancies in equilibrium, r²SCAN has at most about 10^-3 of the guests as interstitials at 400 °C. Its own record lists a doubt.", "r²SCAN": 4.88, "r²SCAN+rVV10": 4.87, "PBEsol": 4.77, "RPBE": 4.44}]}, {"quantity": "log₁₀ of a lone interstitial's diffusivity in m²/s, in the fastest direction at 400 °C, by transition-state theory with the guest's own vibrations", "methods_and_checks": ["Calculated in VASP, in an ideal crystal, at r²SCAN's structures, which began from learned potentials' searches. The other methods are single points. We found no sound measurement for this sort of guest and host, so these values are unchecked."], "members": [{"member": "TiN", "note": "In its lowest form the guest has taken a host atom's site, and pushed that atom out. With vacancies in equilibrium, r²SCAN has at most about 10^-25 of the guests as interstitials at 400 °C. Its own record lists a doubt.", "r²SCAN": -35.5, "r²SCAN+rVV10": -35.9, "PBEsol": -36.7, "RPBE": -33.7}, {"member": "Ti₂N", "note": "This crystal has empty places, and in the lowest interstitial at least one of its atoms has left its own site, which may take a high barrier. The values assume that such an atom stays near, though it may go off altogether and leave the guest with a vacancy. By the quicker settings, the guest in the undisturbed crystal lies about 0.2 eV higher, and would have a higher solution energy, a stronger binding to vacancies and perhaps a lower barrier, by up to that much. With vacancies in equilibrium, r²SCAN has at most about 10^-12 of the guests as interstitials at 400 °C. Its own record lists a doubt.", "r²SCAN": -11.6, "r²SCAN+rVV10": -11.7, "PBEsol": -11.3, "RPBE": -11.0}, {"member": "ordered TiAlN₂", "note": "In its lowest form the guest has taken a host atom's site, and pushed that atom out. With vacancies in equilibrium, r²SCAN has at most about 10^-23 of the guests as interstitials at 400 °C. Its own record lists a doubt.", "r²SCAN": -37.5, "r²SCAN+rVV10": -37.9, "PBEsol": -37.1, "RPBE": -34.2}, {"member": "ZrN", "note": "In its lowest form the guest has taken a host atom's site, and pushed that atom out. In the lowest interstitial at least one of the host's atoms has left its own site, which may take a high barrier. The values assume that such an atom stays near, though it may go off altogether and leave the guest with a vacancy. By the quicker settings, the guest in the undisturbed crystal lies about 3.7 eV higher, and would have a higher solution energy, a stronger binding to vacancies and perhaps a lower barrier, by up to that much. With vacancies in equilibrium, r²SCAN has at most about 10^-27 of the guests as interstitials at 400 °C. Its own record lists a doubt.", "r²SCAN": -33.6, "r²SCAN+rVV10": -33.9, "PBEsol": -33.4, "RPBE": -31.4}, {"member": "orthorhombic MoN", "note": "In its lowest form the guest has taken a host atom's site, and pushed that atom out. With vacancies in equilibrium, r²SCAN has at most about 10^-26 of the guests as interstitials at 400 °C. Its own record lists a doubt.", "r²SCAN+rVV10": -40.6, "PBEsol": -44.3, "RPBE": -37.8}, {"member": "HfN", "note": "In its lowest form the guest has taken a host atom's site, and pushed that atom out. In the lowest interstitial at least one of the host's atoms has left its own site, which may take a high barrier. The values assume that such an atom stays near, though it may go off altogether and leave the guest with a vacancy. With vacancies in equilibrium, r²SCAN has at most about 10^-41 of the guests as interstitials at 400 °C. Its own record lists a doubt.", "r²SCAN": -33.5, "r²SCAN+rVV10": -33.9, "PBEsol": -33.1, "RPBE": -31.0}, {"member": "Ta₂N", "note": "This crystal has empty places, and in the lowest interstitial at least one of its atoms has left its own site, which may take a high barrier. By the quicker settings, the guest in the undisturbed crystal lies about 1.0 eV higher, and would have a higher solution energy, a stronger binding to vacancies and perhaps a lower barrier, by up to that much. With vacancies in equilibrium, r²SCAN has at most about 10^-35 of the guests as interstitials at 400 °C. Its own record lists a doubt.", "r²SCAN": -18.4, "r²SCAN+rVV10": -18.4, "PBEsol": -17.5, "RPBE": -17.3}, {"member": "Ta₄N₅", "note": "This crystal has empty places, and in the lowest interstitial at least one of its atoms has left its own site, which may take a high barrier. The values assume that such an atom stays near, though it may go off altogether and leave the guest with a vacancy. With vacancies in equilibrium, r²SCAN has at most about 10^-13 of the guests as interstitials at 400 °C. Its own record lists a doubt.", "r²SCAN+rVV10": -30.7, "PBEsol": -30.5, "RPBE": -26.6}, {"member": "ε-TaN", "note": "In its lowest form the guest has taken a host atom's site, and pushed that atom out. With vacancies in equilibrium, r²SCAN has at most about 10^-34 of the guests as interstitials at 400 °C. Its own record lists a doubt.", "r²SCAN": -36.6, "r²SCAN+rVV10": -36.6, "PBEsol": -34.9, "RPBE": -34.5}, {"member": "θ-TaN", "note": "In its lowest form the guest has taken a host atom's site, and pushed that atom out. With vacancies in equilibrium, r²SCAN has at most about 10^-51 of the guests as interstitials at 400 °C. Its own record lists a doubt.", "r²SCAN+rVV10": -48.7, "PBEsol": -45.3, "RPBE": -44.0}, {"member": "NbO-type WN", "note": "This crystal has empty places, and in the lowest interstitial at least one of its atoms has left its own site, which may take a high barrier. The values assume that such an atom stays near, though it may go off altogether and leave the guest with a vacancy. By the quicker settings, the guest in the undisturbed crystal lies about 3.4 eV higher, and would have a higher solution energy, a stronger binding to vacancies and perhaps a lower barrier, by up to that much. With vacancies in equilibrium, r²SCAN has at most about 10^-3 of the guests as interstitials at 400 °C. Its own record lists a doubt.", "r²SCAN": -44.6, "r²SCAN+rVV10": -44.7, "PBEsol": -43.3, "RPBE": -40.9}]}]}